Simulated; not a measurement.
{"series": "Guests on sites of Au at the top of the slip by 1/6[1 1 -2] on (1 1 1) in fcc Au", "what_changes": "the guest", "about": "These values are gathered from the members' own records, and the series may have further members that aren't given here. A pair of members is compared in the methods that have both. The methods disagree on it if two put it in opposite orders, each by more than any stated margin, and it's otherwise too close to tell if one is within that margin. Signs are counted likewise. A percentage is null where the mean size is within the margin. Agreement between methods doesn't show that they're right.", "quantities": [{"quantity": "the segregation energy on the site nearest the fault's middle, in eV", "methods_and_checks": ["Each energy is against a site far from the fault, and is negative where the fault binds the guest. r²SCAN relaxed a member in our DFT code, with plane waves and PAW, and any other functional is a single point on that structure, scaled to its own volume but for HSE06 and TASK. These segregation energies haven't been checked against measurements."], "members": [{"member": "a vacancy of Au", "r2SCAN": 0.092, "PBEsol": 0.103, "RPBE": 0.071}, {"member": "Li on a site of Au", "r2SCAN": 0.071, "PBEsol": 0.072, "RPBE": 0.056}, {"member": "Be on a site of Au", "note": "The guest lies 0.7 Å off its site at the reference, and not every direction was tried at each site. ", "r2SCAN": -0.037, "PBEsol": 0.02, "RPBE": -0.049}, {"member": "Mg on a site of Au", "r2SCAN": 0.036, "PBEsol": 0.022, "RPBE": 0.027}, {"member": "Al on a site of Au", "r2SCAN": -0.021, "PBEsol": -0.027, "RPBE": -0.025}, {"member": "Si on a site of Au", "r2SCAN": -0.091, "PBEsol": -0.089, "RPBE": -0.073}, {"member": "P on a site of Au", "note": "The guest lies 0.61 Å off its site at the reference, and not every direction was tried at each site. ", "r2SCAN": -0.095, "PBEsol": -0.06, "RPBE": -0.082}, {"member": "S on a site of Au", "note": "The guest lies 0.66 Å off its site at the reference, and not every direction was tried at each site. ", "r2SCAN": -0.133, "PBEsol": -0.124, "RPBE": -0.117}, {"member": "Ca on a site of Au", "r2SCAN": -0.083, "PBEsol": -0.068, "RPBE": -0.085}, {"member": "Sc on a site of Au", "r2SCAN": 0.048, "PBEsol": 0.045, "RPBE": 0.04}, {"member": "Ti on a site of Au", "r2SCAN": 0.1, "PBEsol": 0.112, "RPBE": 0.097}, {"member": "V on a site of Au", "r2SCAN": 0.105, "PBEsol": 0.124, "RPBE": 0.098}, {"member": "Cr on a site of Au", "r2SCAN": 0.067, "PBEsol": 0.079, "RPBE": 0.061, "r2SCAN in VASP": 0.068}, {"member": "Mn on a site of Au", "r2SCAN": 0.049, "PBEsol": 0.058, "RPBE": 0.047}, {"member": "Fe on a site of Au", "r2SCAN": 0.054, "PBEsol": 0.083, "RPBE": 0.059}, {"member": "Co on a site of Au", "r2SCAN": 0.053, "PBEsol": 0.103, "RPBE": 0.056}, {"member": "Ni on a site of Au", "r2SCAN": 0.085, "PBEsol": 0.094, "RPBE": 0.073}, {"member": "Cu on a site of Au", "r2SCAN": 0.049, "PBEsol": 0.051, "RPBE": 0.043, "r2SCAN in VASP": 0.049}, {"member": "Zn on a site of Au", "r2SCAN": 0.003, "PBEsol": -0.005, "RPBE": 0.002}, {"member": "Ga on a site of Au", "r2SCAN": -0.048, "PBEsol": -0.06, "RPBE": -0.038}, {"member": "Ge on a site of Au", "r2SCAN": -0.054, "PBEsol": -0.07, "RPBE": -0.039}, {"member": "As on a site of Au", "r2SCAN": -0.067, "PBEsol": -0.042, "RPBE": -0.041}, {"member": "Se on a site of Au", "r2SCAN": -0.123, "PBEsol": -0.056, "RPBE": -0.094}, {"member": "Y on a site of Au", "r2SCAN": -0.084, "PBEsol": -0.074, "RPBE": -0.072}, {"member": "Zr on a site of Au", "r2SCAN": 0.048, "PBEsol": 0.047, "RPBE": 0.051}, {"member": "Nb on a site of Au", "r2SCAN": 0.122, "PBEsol": 0.128, "RPBE": 0.118}, {"member": "Mo on a site of Au", "note": "In PBEsol the largest moments at the main sites are 1.14, 1.45, 1.25 and 1.16 μB, unlike r²SCAN's, so its energies are of another magnetic state.", "r2SCAN": 0.088, "PBEsol": 0.15, "RPBE": 0.099}, {"member": "Ru on a site of Au", "note": "In PBEsol the largest moments at the main sites are 0, 0.38, 0 and 0 μB, unlike r²SCAN's, so its energies are of another magnetic state.", "r2SCAN": 0.107, "PBEsol": 0.178, "RPBE": 0.115}, {"member": "Rh on a site of Au", "r2SCAN": 0.121, "PBEsol": 0.132, "RPBE": 0.105}, {"member": "Pd on a site of Au", "r2SCAN": 0.074, "PBEsol": 0.079, "RPBE": 0.062}, {"member": "Ag on a site of Au", "r2SCAN": 0.02, "PBEsol": 0.023, "RPBE": 0.013}, {"member": "Cd on a site of Au", "r2SCAN": -0.022, "PBEsol": -0.032, "RPBE": -0.025}, {"member": "In on a site of Au", "r2SCAN": -0.053, "PBEsol": -0.076, "RPBE": -0.052}, {"member": "Sn on a site of Au", "r2SCAN": -0.086, "PBEsol": -0.112, "RPBE": -0.077}, {"member": "Sb on a site of Au", "r2SCAN": -0.116, "PBEsol": -0.133, "RPBE": -0.094}, {"member": "Te on a site of Au", "r2SCAN": -0.163, "PBEsol": -0.155, "RPBE": -0.131}, {"member": "La on a site of Au", "r2SCAN": -0.256, "PBEsol": -0.23, "RPBE": -0.215}, {"member": "Hf on a site of Au", "r2SCAN": 0.068, "PBEsol": 0.06, "RPBE": 0.061}, {"member": "Ta on a site of Au", "r2SCAN": 0.123, "PBEsol": 0.125, "RPBE": 0.114}, {"member": "W on a site of Au", "note": "In PBEsol the largest moments at the main sites are 0, 0, 0 and 0 μB, unlike r²SCAN's, so its energies are of another magnetic state.", "r2SCAN": 0.141, "PBEsol": 0.166, "RPBE": 0.138}, {"member": "Re on a site of Au", "note": "In PBEsol the largest moments at the main sites are 0, 0.89, 0.26 and 0 μB, unlike r²SCAN's, so its energies are of another magnetic state.", "r2SCAN": 0.1, "PBEsol": 0.179, "RPBE": 0.11}, {"member": "Os on a site of Au", "note": "In PBEsol the largest moments at the main sites are 0, 0, 0 and 0 μB, unlike r²SCAN's, so its energies are of another magnetic state. In RPBE the largest moments at the main sites are 0, 0.8, 0 and 0 μB, unlike r²SCAN's, so its energies are of another magnetic state.", "r2SCAN": 0.117, "PBEsol": 0.175, "RPBE": 0.145}, {"member": "Ir on a site of Au", "r2SCAN": 0.117, "PBEsol": 0.126, "RPBE": 0.103}, {"member": "Pt on a site of Au", "r2SCAN": 0.06, "PBEsol": 0.063, "RPBE": 0.054}, {"member": "Pb on a site of Au", "r2SCAN": -0.139, "PBEsol": -0.159, "RPBE": -0.124}, {"member": "Bi on a site of Au", "r2SCAN": -0.153, "PBEsol": -0.175, "RPBE": -0.131}], "agreement": {"margin": 0.01, "all methods": {"on_each_member's_sign": {"agree": 44, "disagree": 1, "too_close_to_tell": 1}, "on_each_pair's_order": {"agree": 888, "disagree": 37, "too_close_to_tell": 110}}, "PBEsol against r2SCAN": {"on_each_member's_sign": {"agree": 44, "disagree": 1, "too_close_to_tell": 1}, "on_each_pair's_order": {"agree": 905, "disagree": 35, "too_close_to_tell": 95}, "mean_difference": 0.0121, "mean_absolute_difference_as_percent_of_the_mean_size": 23.5, "mean_absolute_difference_in_changes_between_members_as_percent_of_their_mean_size": 25.8}, "RPBE against r2SCAN": {"on_each_member's_sign": {"agree": 45, "disagree": 0, "too_close_to_tell": 1}, "on_each_pair's_order": {"agree": 923, "disagree": 2, "too_close_to_tell": 110}, "mean_difference": 0.00348, "mean_absolute_difference_as_percent_of_the_mean_size": 13.6, "mean_absolute_difference_in_changes_between_members_as_percent_of_their_mean_size": 14.7}, "r2SCAN in VASP against r2SCAN": {"on_each_member's_sign": {"agree": 2, "disagree": 0}, "on_each_pair's_order": {"agree": 1, "disagree": 0}, "mean_difference": 0.0005, "mean_absolute_difference_as_percent_of_the_mean_size": 0.9, "mean_absolute_difference_in_changes_between_members_as_percent_of_their_mean_size": 5.6}}}, {"quantity": "the segregation energy on the next site, 3.6 Å from the fault's middle, in eV", "methods_and_checks": ["Each energy is against a site far from the fault, and is negative where the fault binds the guest. r²SCAN relaxed a member in our DFT code, with plane waves and PAW, and any other functional is a single point on that structure, scaled to its own volume but for HSE06 and TASK. These segregation energies haven't been checked against measurements."], "members": [{"member": "a vacancy of Au", "r2SCAN": 0.022, "PBEsol": 0.03, "RPBE": 0.016}, {"member": "Li on a site of Au", "r2SCAN": 0.006, "PBEsol": 0.007, "RPBE": 0.004}, {"member": "Be on a site of Au", "note": "The guest lies 0.7 Å off its site at the reference, and not every direction was tried at each site. ", "r2SCAN": -0.018, "PBEsol": -0.008, "RPBE": -0.017}, {"member": "Mg on a site of Au", "r2SCAN": -0.009, "PBEsol": -0.017, "RPBE": -0.009}, {"member": "Al on a site of Au", "r2SCAN": -0.007, "PBEsol": -0.023, "RPBE": -0.006}, {"member": "Si on a site of Au", "r2SCAN": -0.017, "PBEsol": 0.005, "RPBE": -0.009}, {"member": "P on a site of Au", "note": "The guest lies 0.61 Å off its site at the reference, and not every direction was tried at each site. ", "r2SCAN": -0.033, "PBEsol": -0.026, "RPBE": -0.028}, {"member": "S on a site of Au", "note": "The guest lies 0.66 Å off its site at the reference, and not every direction was tried at each site. ", "r2SCAN": -0.031, "PBEsol": -0.029, "RPBE": -0.028}, {"member": "Ca on a site of Au", "r2SCAN": -0.031, "PBEsol": -0.029, "RPBE": -0.03}, {"member": "Sc on a site of Au", "r2SCAN": -0.009, "PBEsol": -0.012, "RPBE": -0.01}, {"member": "Ti on a site of Au", "r2SCAN": 0.015, "PBEsol": 0.014, "RPBE": 0.013}, {"member": "V on a site of Au", "r2SCAN": 0.008, "PBEsol": 0.022, "RPBE": 0.016}, {"member": "Cr on a site of Au", "r2SCAN": 0.006, "PBEsol": 0.009, "RPBE": 0.005, "r2SCAN in VASP": 0.006}, {"member": "Mn on a site of Au", "r2SCAN": -0.003, "PBEsol": -0.001, "RPBE": -0.001}, {"member": "Fe on a site of Au", "r2SCAN": 0.008, "PBEsol": 0.017, "RPBE": 0.012}, {"member": "Co on a site of Au", "r2SCAN": 0.01, "PBEsol": 0.031, "RPBE": 0.012}, {"member": "Ni on a site of Au", "r2SCAN": 0.026, "PBEsol": 0.028, "RPBE": 0.021}, {"member": "Cu on a site of Au", "r2SCAN": 0.009, "PBEsol": 0.008, "RPBE": 0.007, "r2SCAN in VASP": 0.008}, {"member": "Zn on a site of Au", "r2SCAN": -0.006, "PBEsol": -0.015, "RPBE": -0.006}, {"member": "Ga on a site of Au", "r2SCAN": -0.009, "PBEsol": -0.025, "RPBE": -0.008}, {"member": "Ge on a site of Au", "r2SCAN": -0.009, "PBEsol": -0.026, "RPBE": -0.007}, {"member": "As on a site of Au", "r2SCAN": -0.015, "PBEsol": -0.028, "RPBE": -0.012}, {"member": "Se on a site of Au", "r2SCAN": -0.026, "PBEsol": 0.005, "RPBE": -0.018}, {"member": "Y on a site of Au", "r2SCAN": -0.034, "PBEsol": -0.034, "RPBE": -0.031}, {"member": "Zr on a site of Au", "r2SCAN": -0.003, "PBEsol": -0.006, "RPBE": -0.004}, {"member": "Nb on a site of Au", "r2SCAN": 0.028, "PBEsol": 0.025, "RPBE": 0.023}, {"member": "Mo on a site of Au", "note": "In PBEsol the largest moments at the main sites are 1.14, 1.45, 1.25 and 1.16 μB, unlike r²SCAN's, so its energies are of another magnetic state.", "r2SCAN": 0.019, "PBEsol": 0.039, "RPBE": 0.021}, {"member": "Ru on a site of Au", "note": "In PBEsol the largest moments at the main sites are 0, 0.38, 0 and 0 μB, unlike r²SCAN's, so its energies are of another magnetic state.", "r2SCAN": 0.032, "PBEsol": 0.059, "RPBE": 0.038}, {"member": "Rh on a site of Au", "r2SCAN": 0.04, "PBEsol": 0.045, "RPBE": 0.033}, {"member": "Pd on a site of Au", "r2SCAN": 0.022, "PBEsol": 0.027, "RPBE": 0.018}, {"member": "Ag on a site of Au", "r2SCAN": 0.0, "PBEsol": 0.001, "RPBE": -0.001}, {"member": "Cd on a site of Au", "r2SCAN": -0.018, "PBEsol": -0.024, "RPBE": -0.015}, {"member": "In on a site of Au", "r2SCAN": -0.023, "PBEsol": -0.039, "RPBE": -0.021}, {"member": "Sn on a site of Au", "r2SCAN": -0.024, "PBEsol": -0.043, "RPBE": -0.022}, {"member": "Sb on a site of Au", "r2SCAN": -0.031, "PBEsol": -0.046, "RPBE": -0.026}, {"member": "Te on a site of Au", "r2SCAN": -0.042, "PBEsol": -0.053, "RPBE": -0.036}, {"member": "La on a site of Au", "r2SCAN": -0.073, "PBEsol": -0.064, "RPBE": -0.064}, {"member": "Hf on a site of Au", "r2SCAN": -0.006, "PBEsol": -0.01, "RPBE": -0.007}, {"member": "Ta on a site of Au", "r2SCAN": 0.021, "PBEsol": 0.017, "RPBE": 0.017}, {"member": "W on a site of Au", "note": "In PBEsol the largest moments at the main sites are 0, 0, 0 and 0 μB, unlike r²SCAN's, so its energies are of another magnetic state.", "r2SCAN": 0.033, "PBEsol": 0.041, "RPBE": 0.033}, {"member": "Re on a site of Au", "note": "In PBEsol the largest moments at the main sites are 0, 0.89, 0.26 and 0 μB, unlike r²SCAN's, so its energies are of another magnetic state.", "r2SCAN": 0.029, "PBEsol": 0.055, "RPBE": 0.03}, {"member": "Os on a site of Au", "note": "In PBEsol the largest moments at the main sites are 0, 0, 0 and 0 μB, unlike r²SCAN's, so its energies are of another magnetic state. In RPBE the largest moments at the main sites are 0, 0.8, 0 and 0 μB, unlike r²SCAN's, so its energies are of another magnetic state.", "r2SCAN": 0.046, "PBEsol": 0.055, "RPBE": 0.047}, {"member": "Ir on a site of Au", "r2SCAN": 0.042, "PBEsol": 0.044, "RPBE": 0.034}, {"member": "Pt on a site of Au", "r2SCAN": 0.023, "PBEsol": 0.025, "RPBE": 0.019}, {"member": "Pb on a site of Au", "r2SCAN": -0.032, "PBEsol": -0.047, "RPBE": -0.028}, {"member": "Bi on a site of Au", "r2SCAN": -0.036, "PBEsol": -0.051, "RPBE": -0.031}], "agreement": {"margin": 0.01, "all methods": {"on_each_member's_sign": {"agree": 27, "disagree": 0, "too_close_to_tell": 19}, "on_each_pair's_order": {"agree": 723, "disagree": 15, "too_close_to_tell": 297}}, "PBEsol against r2SCAN": {"on_each_member's_sign": {"agree": 27, "disagree": 0, "too_close_to_tell": 19}, "on_each_pair's_order": {"agree": 739, "disagree": 15, "too_close_to_tell": 281}, "mean_difference": 0.00115, "mean_absolute_difference_as_percent_of_the_mean_size": 44.7, "mean_absolute_difference_in_changes_between_members_as_percent_of_their_mean_size": 47.4}, "RPBE against r2SCAN": {"on_each_member's_sign": {"agree": 29, "disagree": 0, "too_close_to_tell": 17}, "on_each_pair's_order": {"agree": 773, "disagree": 0, "too_close_to_tell": 262}, "mean_difference": 0.000957, "mean_absolute_difference_as_percent_of_the_mean_size": 15.4, "mean_absolute_difference_in_changes_between_members_as_percent_of_their_mean_size": 15.5}, "r2SCAN in VASP against r2SCAN": {"on_each_member's_sign": {"agree": 0, "disagree": 0, "too_close_to_tell": 2}, "on_each_pair's_order": {"agree": 0, "disagree": 0, "too_close_to_tell": 1}, "mean_difference": -0.0005, "mean_absolute_difference_as_percent_of_the_mean_size": null, "mean_absolute_difference_in_changes_between_members_as_percent_of_their_mean_size": null}}}]}